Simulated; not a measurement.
{"formula": "Fr3MnH5", "space_group": "I4/mcm", "property": "relaxed structure and formation energy", "method": {"name": "r²SCAN+rVV10", "program": "dft", "known_error": "On compounds with a large volume per atom in our tests, it missed measured formation enthalpies by 0.06 eV per atom and volumes by 1.7% on average."}, "notes": ["DFT took every step of the relaxation. No distortion of lower symmetry was looked for, except any that an order of spins or orbitals brings, so the crystal may be unstable against one.", "The values with spin–orbit coupling rest on a further run, with no atom moved and the spins started along c. All the others leave it out.", "The hull is built from a list of measured and predicted phases of these elements, in the same method. Most of those were relaxed by a learned potential and then loosely by DFT, which in a few left the potential's cell as it was.", "The formation energy leaves out zero-point energy, which matters with so much hydrogen.", "A label such as Fr1 counts that element's sites, in the structure's order.", "Our list of phases has no other structure of this formula, so none was compared.", "Nearly all the compounds of Fr from which the hull is built are copies of like elements' compounds, so a missing competing phase is likelier than usual.", "Francium has no stable isotope, so this crystal is radioactive.", "Its gap is called direct or indirect in the zone of the magnetic cell, which is twice as large as the crystal's primitive cell and folds its bands.", "Without a U, the gap in r²SCAN+rVV10 of a compound with moments on an open d shell can be several times too narrow.", "r²SCAN+rVV10 can choose the wrong magnetic order, or give one to a crystal that really has none."], "structure": {"cell": {"a": 8.357, "c": 12.608}, "sites": [["Fr", "4a", 0, 0, 0.25], ["Fr", "8h", 0.181, 0.681, 0], ["Mn", "4b", 0, 0.5, 0.25], ["H", "4c", 0, 0, 0], ["H", "16l", 0.1206, 0.6206, 0.333]], "relaxed_in": "r²SCAN+rVV10", "before_relaxation": {"source": "a guess, made by putting other elements into another crystal's structure, with its cell estimated from like compounds, by learned potentials and a fit to DFT's volumes", "space_group": "I4/mcm", "cell": {"a": 8.461, "c": 12.746}, "sites": [["Fr", "4a", 0, 0, 0.25], ["Fr", "8h", 0.1815, 0.6815, 0], ["Mn", "4b", 0, 0.5, 0.25], ["H", "4c", 0, 0, 0], ["H", "16l", 0.1201, 0.6201, 0.3347]]}}, "values": {"formation_energy_eV_per_atom": -0.234, "energy_above_hull_meV_per_atom": 0, "band_gap_eV": 2.25, "gap_is_direct": true, "least_direct_gap_eV": 2.25, "density_g_per_cm3": 5.5, "volume_Å3_per_atom": 24.46, "magnetic_order": "antiferromagnetic", "kind_of_order_is_decided_in_this_method": true, "net_moment_μB_per_formula_unit": 0.0, "formation_energy_with_spin_orbit_eV_per_atom": -0.236, "band_gap_with_spin_orbit_eV": 2.24, "dimensions_of_bonding": 3, "is_polar": false, "nearest_neighbours_Å": {"Mn–H": 1.77, "Fr–H": 3.07}, "neighbours": {"Fr1": "10 H (2 at 3.15 and 8 at 3.49 Å)", "Fr2": "8 H (2 at 3.07, 2 at 3.15 and 4 at 3.32 Å)", "Mn": "4 H at 1.77 Å [MnH₄ tetrahedron]", "H1": "6 Fr (4 at 3.07 and 2 at 3.15 Å)", "H2": "1 Mn at 1.77 Å and 5 Fr (1 at 3.15, 2 at 3.32 and 2 at 3.49 Å)"}, "shortest_distances_of_other_pairs_Å": {"Fr–Mn": 3.81}, "lowest_mixture_of_other_formulas": [{"formula": "Fr2MnH6", "space_group": "P6_3mc", "share_of_atoms": 0.5, "formation_energy_eV_per_atom": -0.191, "structure_is_by_analogy": true}, {"formula": "FrH", "space_group": "Fm-3m", "share_of_atoms": 0.444, "formation_energy_eV_per_atom": -0.226, "structure_is_by_analogy": true}, {"formula": "Mn", "share_of_atoms": 0.056}], "energy_above_that_mixture_meV_per_atom": -38}, "notes_on_the_results": {"notes": ["The formation energy is relative to bcc Fr (a calculated form, as the solid has never been made), antiferromagnetic δ-Mn (lower in r²SCAN+rVV10 than its usual form) and H₂ molecules.", "The relaxed crystal is itself among the listed phases, one built by analogy with a form of Cs₃MnH₅."]}, "run_times": {"relaxation_and_ground_state": ["r²SCAN+rVV10 single point, 6 runs (spin-polarised): from 43 s (18 atoms, 16 k-points, light settings) to 87 s (36 atoms, 8 k-points, light settings) on 4 vCPUs (Intel Xeon), summing to 6.8 min.", "r²SCAN+rVV10 single point, 6 runs (spin-polarised): from 25 s (36 atoms, 8 k-points, light settings) to 1.9 min (36 atoms, 64 k-points) on 16 vCPUs, summing to 4.9 min.", "r²SCAN+rVV10 relaxation (18 atoms, 3×3×3 k-mesh, spin-polarised, 4 steps): 70 s on 16 vCPUs (Intel Xeon).", "r²SCAN+rVV10 single point with band energies, 4 runs (36 atoms, spin-polarised): from 84 s (8 k-points, bands at 10 k-points) to 4.3 min (64 k-points, bands at 40 k-points) on 16 vCPUs (Intel Xeon), summing to 13 min.", "r²SCAN+rVV10+SOC single point with band energies (36 atoms, 8 k-points, bands at 10 k-points): 13 min on 16 vCPUs (Intel Xeon).", "Together these used 8.9 vCPU-hours."]}}